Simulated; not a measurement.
{"formula": "Y2Pd2Cu", "space_group": "Immm", "property": "plasma frequency and Fermi velocity", "method": {"name": "r²SCAN", "program": "The DFT code and BoltzTraP2 26.3.1", "known_error": "In our tests on 28 metals, its plasma frequencies missed the measured ones by 13% in the median and were mostly too high, most of all in the magnets Fe and FeSn, at 1.7 and 2.6 times the measured."}, "notes": ["BoltzTraP2 interpolated the bands from 2325 irreducible k-points. The sums over the Fermi surface are at 300 K, without spin–orbit coupling. The plasma frequency is Drude's, unscreened. All electrons are taken to have one mean free path λ, which isn't calculated. Correlations that make electrons heavier are left out."], "structure": {"cell": {"a": 4.254, "b": 5.738, "c": 8.25}, "sites": [["Y", "4i", 0, 0, 0.2956], ["Pd", "4g", 0, 0.264, 0], ["Cu", "2b", 0, 0.5, 0.5]], "relaxed_in": "r²SCAN", "starting_structure": "a guess, made by putting other elements into a known structure and scaling its cell"}, "values": {"plasma_frequency_eV": 3.54, "rms_fermi_velocity_1e5_m_per_s": 4.47, "resistivity_times_mean_free_path_1e-16_ohm_m2": 19.2, "lowest_plasma_frequency_eV": 2.78, "highest_plasma_frequency_eV": 4.59, "resistivity_times_mean_free_path_along_best_axis_1e-16_ohm_m2": 13.0, "resistivity_times_mean_free_path_along_worst_axis_1e-16_ohm_m2": 25.8}, "ground_state": {"method": "r²SCAN", "program": "dft", "energy_above_hull_meV_per_atom": 55, "magnetic_order": "none"}, "notes_on_the_results": {"notes": ["The plasma frequency is 4.59 eV along a, 2.97 along b and 2.78 along c, with a root mean square of 3.54. On their own k-mesh, these sums have 0.48 states per eV and atom at the Fermi level.", "The resistivity times λ is 13.0 × 10⁻¹⁶ Ω m² along a, 24.8 along b and 25.8 along c, with a harmonic mean of 19.2."]}, "run_times": {"this_property": ["r²SCAN single point with band energies, 5 runs (5 atoms, 576 k-points): from 15 s (bands at 136 k-points) to 31 s (bands at 320 k-points) on 4 vCPUs (AMD EPYC), summing to 1.8 min.", "r²SCAN single point with band energies, 3 runs (5 atoms, 576 k-points): from 10 s (bands at 911 k-points) to 18 s (bands at 1,163 k-points) on 16 vCPUs (AMD EPYC), summing to 45 s.", "BoltzTraP2, band interpolation and Boltzmann transport, 4 runs (5 atoms, 5 bands): from 5 s (136 irreducible k-points) to 31 s (2,325 irreducible k-points) on 4 vCPUs (AMD EPYC), summing to 49 s.", "Together these used 22 vCPU-minutes."]}}